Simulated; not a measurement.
{"formula": "Lu6CoBr10", "space_group": "P-1", "property": "orbital make-up of the electronic states", "method": {"name": "r²SCAN+rVV10, with Löwdin's projections of the states", "program": "our DFT code", "known_error": "In our tests on 61 crystals, our DFT code and VASP agreed within 0.05 eV on a centre and 1 point on a share nine times in ten, but another choice of orbitals often changes a share by 10 to 60% of itself, and typically moves a centre by 0.1 eV, or by 0.3 for an early metal's d and 0.7 for a metal's p."}, "notes": ["Our DFT code projects the states on free atoms' orbitals, made orthogonal by Löwdin's method, and our own script averages over energy, so counts and shares are approximate.", "A shell's centre is the mean energy of the middle 80% of its filled states, over all its element's atoms, and its marks are the means around their 10% and 90% points. Its count includes its share of the bonds, so a formally empty shell has one too.", "Energies are from the valence-band top, and states are counted down to −12 eV, or −17 for Lu 5d and Br 4p. A shell may have gaps between its marks, so its centre is a mean and needn't be a level. Weight in a distant band can pull a mark far out, and the centre too.", "The shares of the highest filled and the lowest empty state are means over any states that are degenerate with them. Those within 0.3 eV can differ, since a flatter band nearby can outweigh that state.", "The rest of the states lies in shells that aren't named, such as most elements' outer s, or in no orbital, as between the atoms. Most metals' empty p shells aren't projected on, so their neighbours' counts and shares take in part of that weight.", "The d shell of Lu is wide enough to take in part of the neighbours' states, so its weight in the filled states can be too high.", "r²SCAN puts Lu's filled 4f levels too high, so their centre is too shallow.", "These states are calculated without spin–orbit coupling, which would split Br 4p and Lu 4f.", "The remaining notes are on the crystal's structure and ground state.", "r²SCAN+rVV10 can choose the wrong magnetic order, or give one to a crystal that really has none."], "caution": "The crystal's structure or ground state is in some doubt; see the notes after the results.", "values": {"filled_shells": {"Lu 5d": {"electrons_per_atom": 1.9, "centre_eV": -3.23, "lower_mark_eV": -7.6, "upper_mark_eV": -0.3}, "Lu 4f": {"electrons_per_atom": 14.0, "centre_eV": -5.53, "lower_mark_eV": -5.7, "upper_mark_eV": -5.3}, "Co 3d": {"electrons_per_atom": 7.8, "centre_eV": -1.86, "lower_mark_eV": -2.1, "upper_mark_eV": -1.6}, "Br 4p": {"electrons_per_atom": 5.3, "centre_eV": -4.96, "lower_mark_eV": -6.3, "upper_mark_eV": -3.8}}, "shares_within_0.3_eV_of_the_valence_band_top_percent": {"Lu 5d": 66, "Br 4p": 11, "Co 3d": 1, "the rest": 22}, "shares_within_0.3_eV_of_the_conduction_band_bottom_percent": {"Lu 5d": 66, "Br 4p": 12, "the rest": 21}, "shares_of_the_highest_filled_state_percent": {"Lu 5d": 64, "Br 4p": 13, "the rest": 22}, "shares_of_the_lowest_empty_state_percent": {"Lu 5d": 66, "Br 4p": 11, "the rest": 22}, "other_spins_edge_below_the_valence_band_top_eV": 0.11, "other_spins_edge_above_the_conduction_band_bottom_eV": 0.99, "top_and_bottom_have_opposite_spins": false}, "structure": {"cell": {"a": 7.051, "b": 8.714, "c": 8.835, "alpha": 108.14, "beta": 97.22, "gamma": 105.37}, "sites": [["Lu", "2i", 0.0288, 0.7136, 0.9145], ["Lu", "2i", 0.1183, 0.0433, 0.7531], ["Lu", "2i", 0.3596, 0.1336, 0.1749], ["Co", "1a", 0, 0, 0], ["Br", "2i", 0.0878, 0.3755, 0.8202], ["Br", "2i", 0.2104, 0.7347, 0.6465], ["Br", "2i", 0.2646, 0.0912, 0.4681], ["Br", "2i", 0.3571, 0.462, 0.2779], ["Br", "2i", 0.4498, 0.8133, 0.0905]], "relaxed_in": "r²SCAN+rVV10", "starting_structure": "a guess, made by putting other elements into another crystal's structure, and relaxing or resizing it with learned potentials"}, "ground_state": {"method": "r²SCAN+rVV10", "program": "our DFT code", "energy_above_hull_meV_per_atom": 7, "magnetic_order": "ferromagnetic", "kind_of_order_is_decided_in_this_method": false}, "notes_on_the_results": {"notes": ["The remaining notes are on the crystal's structure and ground state.", "The magnetic order is undecided, since the lowest states are too close to rank with confidence.", "The gap depends on the order: in r²SCAN+rVV10 and on the same k-points, another state, with opposed spins and no net moment, has a gap that is 0.12 eV wider.", "In r²SCAN+rVV10, a gap as narrow as this crystal's is often half the real one, or less."]}, "run_times": {"this_property": ["Our DFT code, r²SCAN+rVV10 single point with density of states (17 atoms, 80 k-points, 441-point k-mesh for the density of states, spin-polarised): 9.8 min on 16 vCPUs (Intel Xeon)."]}}